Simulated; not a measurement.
{"property": "nucleation of a metal on a surface: a small cluster, flat against heaped", "metal": "Ru", "atoms": 2, "substrate": "W(110)", "series": ["Ru clusters on W(110), by the number of atoms", "Clusters of 2 atoms on W(110), by the metal", "Clusters of 2 Ru atoms, by the substrate"], "slab": "The slab was cut from the bulk crystal, and its lowest 48 atoms are held. Its cell has 96 atoms.", "method": "Plane-wave PAW DFT, with a dipole correction, a 3×3 k-mesh and 0.15 eV of Gaussian smearing, from which the energies are extrapolated to none. r²SCAN+rVV10 (cutoff 450 eV) chose the structures. RPBE (420 eV) and PBEsol (420 eV) relaxed those again wherever they give a value, with no wider search. Each of these has its own lattice constant. In the DFT code each final energy had a search for lower electronic states with collinear spins, which doesn't try every magnetic order. There is no spin–orbit, zero-point or thermal term, and no vibrations were calculated. The free atom is in each method's lowest state, which needn't be the real atom's.", "search": "The learned potentials PET-MAD-S v1.6.0 and PET-OMat-S v1.0.0 (with D3) relaxed 200 random, grown and altered starts, and any that split or came within 4.3 Å of its periodic image was dropped. r²SCAN+rVV10 at 450 eV on a 2×2 k-mesh shifted off Γ began to relax 7 of their low structures, and went on with 2, of which 1 had the full settings. A potential also chose some of the relaxations' steps, but every structure here ends on DFT's own forces (at most 0.06 eV/Å, or 0.08 in the other relaxed methods).", "definitions": "A cluster is heaped if an atom sits on top of others, or stands over 1.2 Å above one and clearly further from the slab, so an upright one counts. Any other is called flat, and can be tilted, puckered or even three-dimensional. Either may be a saddle. One under which a bond of the slab has parted counts apart, as reacted. Reactions, alloying and defects weren't searched for. But for their difference, the energies are of the lower of flat and heaped, and a positive binding is a gain.", "known_errors": "This method missed our own marks against measurements. In r²SCAN+rVV10, dimers' binding on metals had a median error of 47% (0.09 eV; always guessing the measured median gives 34%), too strong in 6 of 14, with the right sign in 10 of 11 changes over 0.1 eV. Lone atoms' binding, nearly all on metals, had a median error of 26% (0.53 eV; always guessing the measured median gives 15%), too strong in 21 of 26, with the right sign in 48 of 62 changes over 0.1 eV. Whether the flat cluster of six is the lower gave the observed wetting in 50 of 59 pairs, and wrongly said 'wets' in 9 and 'does not wet' in 0, while guessing that metals alone are wetted gets 50. No nitride, silica or passivated face was among these. A search of twice the effort from another seed, on 25 random pairs of this sort, ended over 0.1 eV lower for 8 of 129 structures and as much higher for 1 (by at most 1.2 eV, or 11% of that one's binding against free atoms). It found 6 forms that the first hadn't, and missed 3. With a denser mesh (and a metal one layer thicker) or a wider sheet, the binding per atom of 12 clusters of four against free atoms moved by at most 0.09 eV (2%). Heaped less flat moved by at most 0.11 eV (10% of its mean size), but for one case whose new search missed the lowest heap, by 2.0 eV.", "energies_eV": {"binding per atom, against lone adatoms": {"r²SCAN+rVV10": -0.06, "RPBE": -0.08, "PBEsol": -0.03}, "binding of the last atom, against a lone adatom": {"r²SCAN+rVV10": -0.13, "RPBE": -0.16, "PBEsol": -0.06}, "energy per atom over the bulk metal": {"r²SCAN+rVV10": 0.13, "RPBE": -0.07, "PBEsol": 0.27}, "binding per atom, against free atoms": {"r²SCAN+rVV10": 6.54, "RPBE": 6.05, "PBEsol": 7.5}}, "agreement_on_the_sign": {"binding per atom, against lone adatoms": "too close to tell, as a value is within 0.04 eV of zero"}, "forms_not_found": {"heaped": "The potentials' search gave no heaped structure, so DFT tried none."}, "structures_in_r²SCAN+rVV10": {"surface_cell_ang": [[10.95, -7.74], [7.3, 10.33]], "flat": {"shape": "a line", "raised_atoms": 0, "distances_between_neighbours_ang": [2.87], "each_atom's_nearest_in_the_slab_ang": ["W 2.39, W 2.46", "W 2.39, W 2.45"], "heights_over_the_clean_slab's_highest_atom_but_H_ang": [1.84, 1.84], "largest_move_of_a_slab_atom_but_H_ang": 0.11, "bader_charge_e": -1.14, "atoms'_Hirshfeld_moments_muB": [0.3, 0.3], "moment_of_the_cell_muB": 0.6, "work_function_eV": 4.6, "binding_within_the_cluster_lifted_off_and_frozen_eV": 1.52, "binding_of_that_frozen_cluster_to_the_slab_eV": 11.56, "distance_to_its_periodic_image_ang": 11.2, "atoms_from_its_middle_ang": ["Ru -0.45 1.37 0.00", "Ru 0.45 -1.37 0.00"], "nearest_slab_atoms_ang": ["W 0.50 2.62 -1.80", "W -0.49 -2.64 -1.80", "W 1.40 0.04 -1.77", "W -1.38 -0.05 -1.77", "W -2.26 2.52 -1.75", "W 2.27 -2.53 -1.75"]}}, "lone_adatom": {"binding_against_the_free_atom_eV": {"r²SCAN+rVV10": 6.6, "RPBE": 6.13, "PBEsol": 7.53}, "in_r²SCAN+rVV10": {"each_atom's_nearest_in_the_slab_ang": ["W 2.40, W 2.40"], "heights_over_the_clean_slab's_highest_atom_but_H_ang": [1.8], "largest_move_of_a_slab_atom_but_H_ang": 0.08, "bader_charge_e": -0.64, "atoms'_Hirshfeld_moments_muB": [0.0], "moment_of_the_cell_muB": 0.0, "work_function_eV": 4.72}}, "free_atom's_unpaired_electrons": {"r²SCAN+rVV10": 4.0, "RPBE": 4.0, "PBEsol": 4.0}, "bulk_metal_cohesive_energy_eV": {"r²SCAN+rVV10": 6.67, "RPBE": 5.98, "PBEsol": 7.77}, "clean_slab_in_r²SCAN+rVV10": {"work_function_eV": 4.98}, "run_times": ["search for a cluster's structures on the learned potential PET-MAD-S v1.6.0, 2 runs (97 to 98 atoms): 183 to 344 s each on 8 vCPUs (AMD EPYC).", "search for a cluster's structures on the learned potential PET-OMat-S v1.0.0, 2 runs (97 to 98 atoms): 94 to 302 s each on 8 vCPUs (AMD EPYC).", "r²SCAN+rVV10 points of a first look at a cluster (first steps chosen on PET-MAD-S v1.6.0, corrected to them), in the DFT code, 5 runs (97 to 98 atoms): 403 to 522 s each on 16 vCPUs (AMD EPYC).", "r²SCAN+rVV10 points of a first look at a cluster (first steps chosen on PET-OMat-S v1.0.0, corrected to them), in the DFT code, 4 runs (97 to 98 atoms): 229 to 482 s each on 16 vCPUs (AMD EPYC).", "r²SCAN+rVV10 points that relax a cluster (first steps chosen on PET-MAD-S v1.6.0, corrected to them), in the DFT code (98 atoms): 582 s on 16 vCPUs (AMD EPYC).", "r²SCAN+rVV10 points that relax a cluster (first steps chosen on PET-MAD-S v1.6.0, corrected to them), in the DFT code (98 atoms): 436 s on 8 vCPUs (AMD EPYC).", "r²SCAN+rVV10 points that relax a cluster, with the search for lower states (first steps chosen on PET-MAD-S v1.6.0, corrected to them), in the DFT code (98 atoms): 832 s on 32 vCPUs (AMD EPYC).", "RPBE points that relax a cluster, with the search for lower states (first steps chosen on PET-MAD-S v1.6.0, corrected to them), in the DFT code (98 atoms): 568 s on 32 vCPUs (AMD EPYC).", "PBEsol points that relax a cluster, with the search for lower states (first steps chosen on PET-MAD-S v1.6.0, corrected to them), in the DFT code (98 atoms): 360 s on 32 vCPUs (AMD EPYC).", "r²SCAN+rVV10 single points of a cluster lifted off its slab, with the search for lower states, in the DFT code (2 atoms): 269 s on 8 vCPUs (AMD EPYC).", "r²SCAN+rVV10 relaxation of a bulk metal in the DFT code, 2 runs (1 to 2 atoms): 9 to 12 s each on 8 vCPUs (AMD EPYC).", "r²SCAN+rVV10 relaxation of a clean slab (96 atoms): 824 s on 16 vCPUs (AMD EPYC).", "test of whether clusters break a slab's bonds, on the learned potential PET-MAD-S v1.6.0 (100 atoms): 109 s on 4 vCPUs (AMD EPYC).", "test of whether clusters break a slab's bonds, on the learned potential PET-OMat-S v1.0.0 (100 atoms): 85 s on 4 vCPUs (AMD EPYC).", "r²SCAN+rVV10 points that relax a cluster, with the search for lower states (first steps chosen on PET-OMat-S v1.0.0, corrected to them), in the DFT code (97 atoms): 561 s on 32 vCPUs (AMD EPYC).", "RPBE relaxation of a bulk metal in the DFT code, 2 runs (1 to 2 atoms): 7 to 8 s each on 8 vCPUs (AMD EPYC).", "RPBE relaxation of a clean slab, 2 runs (96 atoms): 51 to 426 s each on 16 vCPUs (AMD EPYC).", "RPBE points that relax a cluster, with the search for lower states (first steps chosen on PET-OMat-S v1.0.0, corrected to them), in the DFT code (97 atoms): 277 s on 32 vCPUs (AMD EPYC).", "PBEsol relaxation of a bulk metal in the DFT code, 2 runs (1 to 2 atoms): 8 s each on 8 vCPUs (AMD EPYC).", "PBEsol relaxation of a clean slab, 2 runs (96 atoms): 50 to 368 s each on 16 vCPUs (AMD EPYC).", "PBEsol points that relax a cluster, with the search for lower states (first steps chosen on PET-OMat-S v1.0.0, corrected to them), in the DFT code (97 atoms): 210 s on 32 vCPUs (AMD EPYC).", "r²SCAN+rVV10 single point of a clean slab, with the search for lower states, in the DFT code (96 atoms): 764 s on 16 vCPUs (AMD EPYC).", "r²SCAN+rVV10 states of a free atom in the DFT code (1 atoms): 40 s on 8 vCPUs (AMD EPYC).", "RPBE single point of a clean slab, with the search for lower states, in the DFT code (96 atoms): 435 s on 16 vCPUs (AMD EPYC).", "RPBE states of a free atom in the DFT code (1 atoms): 16 s on 8 vCPUs (AMD EPYC).", "PBEsol single point of a clean slab, with the search for lower states, in the DFT code (96 atoms): 374 s on 16 vCPUs (AMD EPYC).", "PBEsol states of a free atom in the DFT code (1 atoms): 14 s on 8 vCPUs (AMD EPYC)."]}